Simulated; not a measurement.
{"property": "how strain changes a point defect's energies", "host": "β-Ga2O3", "formula": "Ga2O3", "defect": "N on a site of O paired with S on a site of O", "symbol": "N_O–S_O", "method": "Plane-wave PAW DFT, in a supercell of 170 sites with one k-point away from Γ, Gaussian smearing of 0.01 eV and no symmetry, at 0 K and without vibrations, dispersion or spin–orbit coupling. Each charge starts from its own lowest site, structure and spin, which a search of many sites, rebonded shapes and random moves had found in r²SCAN and HSE06, without strain and with an older build. HSE06 relaxed the atoms to 0.005 eV/Å without strain, and to 0.01 at each strain of the series. DD-r²SCAN and r²SCAN each moved the atoms again, without strain. Each method has its own lattice and elastic constants, and its cutoff's middle is 510 eV in HSE06, 570 eV in DD-r²SCAN and 570 eV in r²SCAN. DD-r²SCAN is a dielectric-dependent global hybrid on r²SCAN, whose 26.5% of exact exchange is the inverse of r²SCAN's optical permittivity. G₀W₀ gives only the slope of the host's gap, on r²SCAN's orbitals and lattice and among 4×2×2 k-points, and warned that its gap or screening isn't converged. Each relaxed cell was searched for lower electronic states. A strained one starts from the unstrained structure and magnetic order, so another form may come lower under strain. Dipoles come from the stress less the perfect supercell's, averaged over the defect's own symmetry. Charged formation energies have Kumagai and Oba's correction, with r²SCAN's static permittivity and its slope in the strain. Their dipoles take the band edge's own slope, in place of the program's estimated offset.", "known_error": "Against measurements, and as a share of their mean size, HSE06 missed the volumes of 12 dopants in Si, Ge, GaAs and diamond by 20% on average, the pressure shifts of 16 levels in Si, Ge, GaAs and InP by 19%, and the traceless dipoles of 6 defects in Si and diamond by 26%, with every clear sign right. Most of those levels' shifts are largely the band's own. No other host was checked, and so no oxide or nitride.", "definitions": "Strain and stress are positive in tension. The conventional cell's a lies along x and its b in the plane of x and y, and tensors are listed as xx, yy, zz, yz, xz and xy. The elastic dipole is minus the formation energy's slope in the strain, with the atoms' chemical potentials fixed. The relaxation volume is that energy's slope in the pressure, where 1 Å³ is 6.24 meV/GPa. It's the crystal's change of volume at a fixed number of sites. An atom's listed neighbours are only its nearest, and may leave out bonds that are over about a tenth longer. A charged defect's values depend on where its electrons go, and have the Fermi level tied to the valence band's top unless they name the conduction band. Where a strain splits either edge, dipoles and slopes take its mean, while the series takes the highest valence state and the lowest conduction one. Under biaxial strain the crystal is a film on the named plane with a free face, and under uniaxial stress a bar along the named direction with free sides, both by linear elasticity. The values hold only for the printed form and its copies under the host's symmetry. Any form on an unlike site or along an unlike bond wasn't strained, though it can lie close in energy and have slopes of the other sign.", "notes": ["By the search it can also take the charge +5, at which it wasn't strained."], "host_crystal": {"space_group": "C2/m", "a_b_c_Å": {"HSE06": [12.279, 3.042, 5.808], "DD-r²SCAN": [12.163, 3.017, 5.77], "r²SCAN": [12.256, 3.04, 5.809]}, "β_in_HSE06_degrees": 103.8, "volume_per_atom_Å3": {"HSE06": 10.53, "DD-r²SCAN": 10.28, "r²SCAN": 10.51}, "bulk_modulus_GPa": {"HSE06": 181, "DD-r²SCAN": 197, "r²SCAN": 181}, "elastic_constants_in_HSE06_GPa": {"C11": 246, "C12": 127, "C13": 135, "C15": -19, "C22": 357, "C23": 81, "C25": 14, "C33": 358, "C35": 8, "C44": 52, "C46": 18, "C55": 76, "C66": 99}, "band_gap_eV": {"HSE06": 4.19, "DD-r²SCAN": 5.74, "r²SCAN": 3.02}, "gap_under_pressure_meV_per_GPa": {"HSE06": 46.3, "DD-r²SCAN": 44.7, "r²SCAN": 45.0, "G₀W₀": 53.8}, "dipole_to_add_per_unit_charge_for_the_conduction_band_in_HSE06_eV": [8.4, 7.8, 9.0, 0.0, -0.6, 0.0]}, "states": [{"charge": 3, "net_spin_μB": 0, "structure_in_HSE06": {"point_group_within_0.1_Å": "1", "in_words": "One N has 1 S at 1.61 Å, 1 Ga at 1.94 Å and 1 Ga at 2.10 Å, and lies 0.35 Å from a site of O, which in the perfect crystal has 3 neighbours at a mean 1.91 Å. One S lies between the sites, with 1 N at 1.61 Å and 1 O at 1.62 Å. A site of O, which in the perfect crystal has 3 neighbours at a mean 1.91 Å, is empty, with 3 Ga at 2.24 to 2.37 Å from its middle. The host's other largest moves are O by 0.56 Å, Ga by 0.54 Å, Ga by 0.42 Å and Ga by 0.39 Å.", "nearest_atoms_Å": ["N -1.23 0.53 0.48", "S 0.31 0.32 0.06", "O 0.91 1.81 -0.15", "Ga -2.04 0.66 -1.28", "Ga -1.81 -0.89 1.92", "Ga 1.42 0.69 -2.11", "Ga 1.37 -2.56 -1.92", "Ga 1.57 -0.76 1.75", "Ga 1.60 2.26 1.58"]}, "Bader_charges_and_volumes_in_HSE06": "N -1.60 e and 12.6 Å³; S +1.03 e and 14.2 Å³; the perfect host's Ga +2.01 e and 7.7 Å³; the perfect host's O -1.34 e and 12.4 Å³", "elastic_dipole_eV": {"HSE06": [9.5, 15.8, 27.9, -0.1, 6.6, 2.5], "DD-r²SCAN": [10.6, 16.5, 28.5, -0.9, 6.9, 2.7], "r²SCAN": [9.3, 15.0, 27.1, -0.3, 6.2, 2.5]}, "relaxation_volume_Å3": {"HSE06": 14.6, "DD-r²SCAN": 14.1, "r²SCAN": 14.1}, "relaxation_volume_with_the_Fermi_level_at_the_conduction_band_Å3": {"HSE06": 36.9, "DD-r²SCAN": 35.6, "r²SCAN": 35.7}, "slopes_of_the_formation_energy": {"meV_per_%_of_biaxial_strain": {"(0 0 1)": {"HSE06": -92, "DD-r²SCAN": -103, "r²SCAN": -82}}, "meV_per_%_of_strain_under_uniaxial_stress": {"[1 0 0]": {"HSE06": 19, "DD-r²SCAN": 10, "r²SCAN": 18}}}}, {"charge": 1, "net_spin_μB": 0, "structure_in_HSE06": {"point_group_within_0.1_Å": "m", "in_words": "One N has 1 S at 1.71 Å and 3 Ga at 1.96 to 2.07 Å, and lies 0.50 Å from a site of O, which in the perfect crystal has 3 neighbours at a mean 1.87 Å. One S has 1 N at 1.71 Å and 3 Ga at 2.26 to 2.32 Å, and lies 0.59 Å from a site of O, which in the perfect crystal has 3 neighbours at a mean 1.87 Å. The host's other largest moves are Ga by 0.32 Å and Ga by 0.32 Å.", "nearest_atoms_Å": ["N 0.20 0.00 -0.84", "S -0.19 0.00 0.83", "Ga -0.74 1.55 -1.57", "Ga -0.74 -1.56 -1.58", "Ga 2.26 -0.01 -1.00", "Ga 0.91 -1.75 1.75", "Ga 0.91 1.75 1.75", "Ga -2.49 0.00 1.14"]}, "Bader_charges_and_volumes_in_HSE06": "N -1.43 e and 11.9 Å³; S -0.18 e and 16.5 Å³", "elastic_dipole_eV": {"HSE06": [17.2, 17.9, 5.1, 0.0, 1.8, 0.0], "DD-r²SCAN": [18.7, 19.0, 5.8, 0.0, 2.0, 0.0], "r²SCAN": [17.1, 17.7, 5.1, 0.0, 1.7, 0.0]}, "relaxation_volume_Å3": {"HSE06": 12.5, "DD-r²SCAN": 12.5, "r²SCAN": 12.5}, "relaxation_volume_with_the_Fermi_level_at_the_conduction_band_Å3": {"HSE06": 19.9, "DD-r²SCAN": 19.6, "r²SCAN": 19.7}, "slopes_of_the_formation_energy": {"meV_per_%_of_biaxial_strain": {"(0 0 1)": {"HSE06": -323, "DD-r²SCAN": -343, "r²SCAN": -318}}, "meV_per_%_of_strain_under_uniaxial_stress": {"[1 0 0]": {"HSE06": -109, "DD-r²SCAN": -120, "r²SCAN": -108}}}}, {"charge": -1, "net_spin_μB": 0, "structure_in_HSE06": {"point_group_within_0.1_Å": "m", "in_words": "One N has 4 Ga at 1.85 to 1.99 Å, and lies on a site of O, which in the perfect crystal has 4 neighbours at a mean 2.01 Å. One S has 1 Ga at 2.16 Å and 2 Ga at 2.31 to 2.32 Å, and lies 0.50 Å from a site of O, which in the perfect crystal has 3 neighbours at a mean 1.91 Å.", "nearest_atoms_Å": ["N 0.48 0.00 -1.36", "S -0.47 0.00 1.36", "Ga 1.83 0.01 -2.63", "Ga -1.30 0.00 -2.10", "Ga 0.39 1.56 -0.12", "Ga 0.39 -1.56 -0.12", "Ga 0.55 0.00 3.27"]}, "Bader_charges_and_volumes_in_HSE06": "N -1.65 e and 12.7 Å³; S -1.04 e and 20.4 Å³", "elastic_dipole_eV": {"HSE06": [13.9, 14.8, 20.5, 0.0, -1.0, 0.0], "DD-r²SCAN": [15.3, 16.5, 22.2, 0.0, -1.1, 0.0], "r²SCAN": [14.7, 15.4, 20.5, 0.0, -0.8, 0.0]}, "relaxation_volume_Å3": {"HSE06": 14.1, "DD-r²SCAN": 14.2, "r²SCAN": 14.5}, "relaxation_volume_with_the_Fermi_level_at_the_conduction_band_Å3": {"HSE06": 6.7, "DD-r²SCAN": 7.0, "r²SCAN": 7.3}, "slopes_of_the_formation_energy": {"meV_per_%_of_biaxial_strain": {"(0 0 1)": {"HSE06": -161, "DD-r²SCAN": -176, "r²SCAN": -170}}, "meV_per_%_of_strain_under_uniaxial_stress": {"[1 0 0]": {"HSE06": -26, "DD-r²SCAN": -29, "r²SCAN": -31}}}}], "levels": [{"transition": "(+3/+1)", "notes": ["These charges' lowest forms are different centres, on unlike sites, along unlike axes or with their parts exchanged. So this level and its shifts hold only if the defect can move from one to the other."], "above_the_valence_band_eV": {"HSE06": 1.27, "DD-r²SCAN": 1.89, "r²SCAN": 0.35}, "growth_of_its_distance_from_the_valence_band_meV_per_GPa": {"HSE06": -7, "DD-r²SCAN": -5, "r²SCAN": -5}, "growth_of_its_distance_from_the_conduction_band_meV_per_GPa": {"HSE06": 53, "DD-r²SCAN": 50, "r²SCAN": 50}}, {"transition": "(+1/-1)", "notes": ["These charges' lowest forms are different centres, on unlike sites, along unlike axes or with their parts exchanged. So this level and its shifts hold only if the defect can move from one to the other."], "above_the_valence_band_eV": {"HSE06": 2.95, "DD-r²SCAN": 3.65, "r²SCAN": 2.04}, "growth_of_its_distance_from_the_valence_band_meV_per_GPa": {"HSE06": 5, "DD-r²SCAN": 5, "r²SCAN": 6}, "growth_of_its_distance_from_the_conduction_band_meV_per_GPa": {"HSE06": 41, "DD-r²SCAN": 39, "r²SCAN": 39}}], "agreement_of_the_methods": "Each of the defect's volumes and slopes has 3 methods. Of the 16 that aren't close to zero, they agree on every sign, and their range is a median 8% of the largest size. They agree on the order of the charges' volumes.", "series_in_HSE06": {"hydrostatic_pressure": {"volume_change_%": [-1.5, 0.0, 1.5], "pressure_GPa": [2.8, 0.0, -2.63], "band_gap_eV": [4.316, 4.19, 4.065], "charge_+3": {"change_in_formation_energy_meV": [250, 0, -256], "the_same_at_the_conduction_band_meV": [627, 0, -631], "mean_distance_from_N_to_its_1_nearest_S_Å": [1.609, 1.61, 1.61], "mean_distance_from_S_to_its_1_nearest_N_Å": [1.609, 1.61, 1.61]}, "charge_+1": {"change_in_formation_energy_meV": [212, 0, -209], "the_same_at_the_conduction_band_meV": [338, 0, -334], "mean_distance_from_N_to_its_1_nearest_S_Å": [1.709, 1.711, 1.714], "mean_distance_from_S_to_its_1_nearest_N_Å": [1.709, 1.711, 1.714]}, "charge_-1": {"change_in_formation_energy_meV": [244, 0, -236], "mean_distance_from_N_to_its_4_nearest_Ga_Å": [1.932, 1.942, 1.952], "mean_distance_from_S_to_its_3_nearest_Ga_Å": [2.258, 2.266, 2.274]}, "(+3/+1)_between_different_centres_above_the_valence_band_eV": [1.254, 1.273, 1.297], "(+1/-1)_between_different_centres_above_the_valence_band_eV": [2.965, 2.949, 2.936]}, "biaxial_strain_on_(0 0 1)": {"strain_%": [-2.0, -1.0, 0.0, 1.0, 2.0], "stress_GPa": [-7.17, -3.62, 0.0, 3.62, 7.17], "volume_change_per_unit_strain": 1.39, "band_gap_eV": [4.386, 4.293, 4.19, 4.038, 3.861], "rise_of_the_valence_top_beyond_its_mean_slope_meV": [-2, -1, 0, 41, 98], "charge_+3": {"change_in_formation_energy_meV": [197, 94, 0, 33, 114], "the_same_at_the_conduction_band_meV": [784, 402, 0, -424, -874], "mean_distance_from_N_to_its_1_nearest_S_Å": [1.61, 1.61, 1.61, 1.611, 1.61], "mean_distance_from_S_to_its_1_nearest_N_Å": [1.61, 1.61, 1.61, 1.611, 1.61]}, "charge_+1": {"change_in_formation_energy_meV": [634, 319, 0, -281, -548], "the_same_at_the_conduction_band_meV": [830, 422, 0, -433, -878], "mean_distance_from_N_to_its_1_nearest_S_Å": [1.711, 1.711, 1.711, 1.713, 1.715], "mean_distance_from_S_to_its_1_nearest_N_Å": [1.711, 1.711, 1.711, 1.713, 1.715]}, "charge_-1": {"change_in_formation_energy_meV": [343, 166, 0, -199, -409], "mean_distance_from_N_to_its_4_nearest_Ga_Å": [1.922, 1.932, 1.942, 1.953, 1.964], "mean_distance_from_S_to_its_3_nearest_Ga_Å": [2.264, 2.264, 2.266, 2.268, 2.271]}, "(+3/+1)_between_different_centres_above_the_valence_band_eV": [1.492, 1.386, 1.273, 1.117, 0.942], "(+1/-1)_between_different_centres_above_the_valence_band_eV": [2.803, 2.873, 2.949, 2.99, 3.019]}, "uniaxial_stress_along_[1 0 0]": {"strain_%": [-1.0, 0.0, 1.0], "stress_GPa": [-1.6, 0.0, 1.59], "volume_change_per_unit_strain": 0.39, "band_gap_eV": [4.221, 4.19, 4.157], "charge_+3": {"change_in_formation_energy_meV": [-22, 0, 30], "the_same_at_the_conduction_band_meV": [70, 0, -70], "mean_distance_from_N_to_its_1_nearest_S_Å": [1.61, 1.61, 1.611], "mean_distance_from_S_to_its_1_nearest_N_Å": [1.61, 1.61, 1.611]}, "charge_+1": {"change_in_formation_energy_meV": [110, 0, -105], "the_same_at_the_conduction_band_meV": [141, 0, -138], "mean_distance_from_N_to_its_1_nearest_S_Å": [1.712, 1.711, 1.712], "mean_distance_from_S_to_its_1_nearest_N_Å": [1.712, 1.711, 1.712]}, "charge_-1": {"change_in_formation_energy_meV": [27, 0, -29], "mean_distance_from_N_to_its_4_nearest_Ga_Å": [1.94, 1.942, 1.944], "mean_distance_from_S_to_its_3_nearest_Ga_Å": [2.268, 2.266, 2.264]}, "(+3/+1)_between_different_centres_above_the_valence_band_eV": [1.34, 1.273, 1.206], "(+1/-1)_between_different_centres_above_the_valence_band_eV": [2.907, 2.949, 2.987]}}, "run_times": ["HSE06 relaxation and search for lower states of the perfect supercell, in the DFT code (170 atoms): 29 s on one H200.", "HSE06 relaxation and search for lower states, in the DFT code, 3 runs (170 atoms): 30 to 55 s each on one H100.", "HSE06 relaxations and searches for lower states under strain of the perfect supercell, in the DFT code, 2 runs (170 atoms): 53 to 57 s each on one H200.", "HSE06 relaxations and searches for lower states under strain of the perfect supercell, in the DFT code (170 atoms): 91 s on one H100.", "HSE06 relaxations and searches for lower states under strain, in the DFT code, 3 runs (170 atoms): 192 to 226 s each on one H100.", "DD-r²SCAN relaxation and search for lower states of the perfect supercell, in the DFT code (170 atoms): 42 s on one H200.", "DD-r²SCAN relaxation and search for lower states, in the DFT code, 3 runs (170 atoms): 41 to 47 s each on one H100.", "r²SCAN relaxation and search for lower states of the perfect supercell, in the DFT code (170 atoms): 139 s on 8 vCPUs (AMD EPYC).", "r²SCAN relaxation and search for lower states, in the DFT code, 3 runs (170 atoms): 231 to 270 s each on 8 vCPUs (AMD EPYC 9755)."]}